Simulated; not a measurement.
{"series": "The slip by 1/3[-1 -1 2 3] on (1 1 -2 2) in hexagonal-diamond crystals", "what_changes": "the crystal", "about": "These values are gathered from the members' own records, and the series may have further members that aren't given here. A pair of members is compared in the methods that have both. The methods disagree on it if two put it in opposite orders, each by more than any stated margin, and it's otherwise too close to tell if one is within that margin. Signs are counted likewise. A percentage is null where the mean size is within the margin. Agreement between methods doesn't show that they're right.", "quantities": [{"quantity": "the highest energy on the straight path, in mJ/m²", "methods_and_checks": ["r²SCAN relaxed a member in the DFT code, with plane waves and PAW, and any other functional is a single point on that structure, scaled to its own volume but for HSE06 and TASK. The energy of slip hasn't been checked against measurements."], "members": [{"member": "Si", "note": "In HSE06 the DFT code warned of gap_may_close. That is a numerical caution on a cell with little or no gap, and not a finding.", "r2SCAN": 2506.0, "HSE06": 2597.0, "PBEsol": 2295.0, "LDA": 2344.0}, {"member": "Ge", "note": "In HSE06 the DFT code warned of gap_may_close. That is a numerical caution on a cell with little or no gap, and not a finding.", "r2SCAN": 1958.0, "HSE06": 2029.0, "PBEsol": 1743.0, "LDA": 1827.0}], "agreement": {"margin": 5.0, "all methods": {"on_each_member's_sign": {"agree": 2, "disagree": 0}, "on_each_pair's_order": {"agree": 1, "disagree": 0}}, "HSE06 against r2SCAN": {"on_each_member's_sign": {"agree": 2, "disagree": 0}, "on_each_pair's_order": {"agree": 1, "disagree": 0}, "mean_difference": 81.0, "mean_absolute_difference_as_percent_of_the_mean_size": 3.6, "mean_absolute_difference_in_changes_between_members_as_percent_of_their_mean_size": 3.6}, "PBEsol against r2SCAN": {"on_each_member's_sign": {"agree": 2, "disagree": 0}, "on_each_pair's_order": {"agree": 1, "disagree": 0}, "mean_difference": -213.0, "mean_absolute_difference_as_percent_of_the_mean_size": 9.5, "mean_absolute_difference_in_changes_between_members_as_percent_of_their_mean_size": 0.7}, "LDA against r2SCAN": {"on_each_member's_sign": {"agree": 2, "disagree": 0}, "on_each_pair's_order": {"agree": 1, "disagree": 0}, "mean_difference": -146.0, "mean_absolute_difference_as_percent_of_the_mean_size": 6.6, "mean_absolute_difference_in_changes_between_members_as_percent_of_their_mean_size": 5.7}}}]}